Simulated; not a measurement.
{"material": "I4/mcm Ta₅Si₃(110) on Pm-3m RbCaF₃(110)", "family": "metals on semiconductors and insulators", "design": {"substrate": "RbCaF3", "film": "Ta5Si3", "fit": 1}, "method": "One abrupt interface between two stoichiometric slabs in vacuum, at 0 K, with the film strained to the substrate. Indices are on the axes of each space group's standard setting. Each crystal was relaxed beforehand in r²SCAN+rVV10 in VASP. The learned potential PET-MAD ranked its faces and endings, and with D3 chose the arrangement, and but for magnetic metals and some other magnets set the film's thinning and inner displacements and each slab's far face, which DFT holds as they are. r²SCAN+rVV10 in our DFT code (PAW, 480 eV, dipole correction) relaxed up to 6 Å on each side of the interface, and the same atoms of each slab alone, for up to three pairs of endings. The values are those of the pair with the highest work of separation less the cost of its two cuts, which is the potential's less what the bare slabs gain in DFT. Band edges are those of the unstrained bulk crystals in HSE06, plus any spin–orbit shift from r²SCAN in VASP, lined up by the atoms' potentials in each slab's middle, and followed to the interface along any field there.", "check_against_measurements": {"summary": "The barriers were compared with published measurements on 249 pairs, whatever face was measured and with a pair's two barriers related by its measured gap, and were 0.45 eV off for electrons and 0.53 for holes (root mean square), with the largest misses on wide gaps. Their differences between two substrates under one metal beat predicting none, though for electrons only narrowly without the gaps of over 5 eV, but those between two metals on one substrate didn't: they were 0.44 eV off against 0.38, though 70% of those measured at 0.2 eV or more had the right sign. The works were compared with those of 62 pairs, mostly from liquid drops on ceramics or glass and then raised by 28% (the median by which the solid metals' calculated surface energies exceed their liquids' measured surface tensions), and were 0.76 J/m² too high on average, most of all on nitrides, SiC and diamond, and their differences were worse than predicting none (1.04 against 0.54 J/m²). The dipole is unchecked. Where two metals' barriers were calculated to differ by 0.65 eV or more, the measured difference was typically a third of that, so a ranking of metals is the calculation's, and may not hold in real contacts. The 25 electron barriers that were calculated at 0.6 eV or less, with 1.5 eV or more for holes, were 0.5 eV too low on average. About a fifth of the library was added after this comparison: most of its magnets, ordered alloys and semimetals, every crystal of over 24 atoms, and those with Pr, Nd or a noble gas. Eleven electron barriers with those metals, seven of them Cr's, were then 0.77 eV off, or 0.43 without Cr on BN, which was 2.2 eV too low. Three more were stopped unfinished.", "properties": {"electron barrier": {"bar": "missed, with an error in a change of substrate of 0.63 eV, against a bar of 0.40 and 1.31 for predicting no change", "least_change_taken_as_resolved": "0.65 eV"}, "hole barrier": {"bar": "missed, with an error in a change of substrate of 0.80 eV, against a bar of 0.40 and 1.71 for predicting no change", "least_change_taken_as_resolved": "0.8 eV"}}, "failed": {"a barrier's change between two metals on one substrate": "an error of 0.44 eV, against a bar of 0.40 and 0.38 for predicting no change", "work of separation": "an error in a change of 1.04 J/m², against a bar of 0.45 and 0.54 for predicting no change"}}, "known_limit": "Against measurements of liquid metals on crystals with a gap, this method's works of separation did worse than predicting no change. They are those of ideal, clean faces, and can be many times the measured ones, above all on diamond, SiC and nitrides.", "warnings": ["Nothing tests how far the two crystals would react in time, or whether this interface could be grown. Other faces, endings or oxygen contents can give very different values."], "caution": "Some of these results are doubtful; see the notes after them.", "substrate": {"formula": "RbCaF3", "space_group": "Pm-3m", "lattice_lengths_A": [4.438, 4.438, 4.438], "face": "(110)", "cells_in_the_ending": 1, "outer_planes_before_relaxing": "F, RbCaF at 1.6 Å (the cut goes through a plane of F₂, and leaves it partly filled, with F)", "on_the_relaxed_bare_face": "each element's outermost atom lies at a depth of 0.0 Å for F, 1.0 Å for Ca and 1.1 Å for Rb", "hse06_gap_eV": 8.72, "r2scan_rvv10_gap_without_spin_orbit_coupling_eV": 7.38, "spin_orbit_coupling_included": true, "bare_ionisation_energy_eV": 9.55, "bare_electron_affinity_eV": 0.83}, "film": {"formula": "Ta5Si3", "space_group": "I4/mcm", "lattice_lengths_A": [9.935, 9.935, 5.081], "face": "(110)", "cells_in_the_ending": 1, "outer_planes_before_relaxing": "Ta₂Si, Ta₂ at 1.1 Å, Ta₂Si₂ at 2.5 Å", "on_the_relaxed_bare_face": "each element's outermost atom lies at a depth of 0.0 Å for Si and 0.0 Å for Ta", "note": "The lattice lengths are the unstrained crystal's, and the bare levels the strained film's.", "bare_work_function_eV": 4.11}, "fit": "3 cells of Ta₅Si₃(110) on 4 of RbCaF₃(110), with [1-11] along [1-11], in 111.4 Å² and 216 atoms; the film is strained by +3.1% and +0.9% in the plane and −1.0% along its normal", "values": {"electron_barrier_eV": 1.86, "hole_barrier_eV": 6.86, "work_of_separation_J_per_m2": 1.5, "shortest_distance_across_A": 2.04, "interface_dipole_eV": 1.42}, "standard_errors": {}, "definitions": {"electron_barrier_eV": "The substrate's conduction edge less the Fermi level.", "hole_barrier_eV": "The Fermi level less the substrate's valence edge.", "work_of_separation_J_per_m2": "The energy to part the interface into two relaxed slabs, with the film still strained.", "shortest_distance_across_A": "The shortest distance between an atom of the substrate and one of the film.", "interface_dipole_eV": "How far joining raises the film's levels against the substrate's, from where a common vacuum level puts them."}, "search": ["the learned potential PET-MAD, with D3's dispersion, relaxed 30 placings of 3 pairs of endings, and has a work of separation of 1.76 J/m² for this one", "RbCaF₃ ends, before relaxing and in one cell of its face, in F, RbCaF at 1.6 Å (the cut goes through a plane of F₂, and leaves it partly filled, with F)", "Ta₅Si₃ ends, before relaxing and in one cell of its face, in Ta₂Si, Ta₂ at 1.1 Å, Ta₂Si₂ at 2.5 Å"], "other_endings": ["in the same DFT with Ta₅Si₃ ending in Ta₂, Ta₂Si at 1.0 Å, Si₂ at 2.1 Å, which ranks 0.26 J/m² behind: electron barrier 1.91 eV, hole barrier 6.81 eV, dipole +1.48 eV and work of separation 1.23 J/m², with a bare work function of 4.22 eV for Ta₅Si₃ and Ta–F nearest across (its joined cell's furthest atom, of F, moved 2.57 Å; less sure, for a rearranged joined cell)", "in the same DFT with Ta₅Si₃ ending in Si₂, Ta₂Si at 1.1 Å, Ta₂ at 2.1 Å, which ranks 0.61 J/m² behind: electron barrier 2.12 eV, hole barrier 6.60 eV, dipole +1.99 eV and work of separation 0.89 J/m², with a bare work function of 4.95 eV for Ta₅Si₃ and Si–F nearest across (its joined cell's furthest atom, of F, moved 1.97 Å; less sure, for a rearranged joined cell and the start of a reaction or of mixing)"], "bonding": "shortest distance across 2.04 Å (Ta–F, the film's atom first); contacts within 1.17 times their covalent radii and 0.7 Å of both atoms' shortest: Ta–F 5.4 per nm² at 2.04–2.22 Å, Si–Ca 1.8 per nm² at 3.16–3.17 Å, Si–Rb 0.9 per nm² at 3.25 Å, Ta–Ca 1.8 per nm² at 3.81 Å, Ta–Rb 1.8 per nm² at 3.96–3.97 Å", "structure": {"cell_A": [[4.438, 6.276, 0.0], [-13.313, 6.276, 0.0], [0.0, 0.0, 46.08]], "symbols": "F Rb Ca F F F Rb Ca F F F Rb Ca F F F Rb Ca F F F Rb Ca F F F Rb Ca F F F Rb Ca F F F Rb Ca F F F Rb Ca F F F Rb Ca F F F Rb Ca F F F Rb Ca F F F Rb Ca F F F Rb Ca F F F Rb Ca F F F Rb Ca F F F Rb Ca F F F Rb Ca F F F Rb Ca F F F Rb Ca F F F Rb Ca F F F Rb Ca F F F Rb Ca F F F Rb Ca F F Si Si Ta Ta Si Ta Ta Ta Ta Si Si Ta Ta Si Ta Ta Si Si Ta Ta Si Ta Ta Ta Ta Si Si Ta Ta Si Ta Ta Si Si Ta Ta Si Ta Ta Ta Ta Si Si Ta Ta Si Ta Ta Si Si Ta Ta Si Ta Ta Ta Ta Si Si Ta Ta Si Ta Ta Si Si Ta Ta Si Ta Ta Ta Ta Si Si Ta Ta Si Ta Ta Si Si Ta Ta Si Ta Ta Ta Ta Si Si Ta Ta Si Ta Ta", "substrate_atoms": 120, "positions_from_the_learned_potential_A": [[-6.65, 8.25, 6.86], [-8.87, 9.38, 7.96], [-6.65, 6.37, 7.88], [-8.87, 6.0, 7.76], [-6.66, 10.83, 9.24], [-6.66, 7.57, 9.69], [-8.87, 6.25, 11.07], [-6.65, 9.4, 10.98], [-8.87, 9.45, 11.0], [-6.66, 7.84, 12.57], [-6.66, 10.98, 12.57], [-8.88, 9.41, 14.14], [-6.66, 6.28, 14.14], [-8.88, 6.28, 14.14], [-6.66, 10.98, 15.71], [-6.66, 7.84, 15.71], [-8.88, 6.28, 17.28], [-6.66, 9.41, 17.28], [-8.88, 9.41, 17.28], [-6.66, 7.84, 18.85], [-6.66, 10.98, 18.85], [-8.91, 9.4, 20.18], [-6.66, 6.28, 20.44], [-8.87, 6.28, 20.37], [-6.66, 11.0, 22.34], [-6.64, 7.82, 22.34], [-8.88, 6.28, 23.25], [-6.64, 9.4, 23.94], [-8.95, 9.35, 24.27], [-11.45, 7.3, 24.45], [-2.22, 8.25, 6.86], [-4.43, 9.38, 7.96], [-2.21, 6.37, 7.88], [-4.43, 6.0, 7.76], [-6.66, 4.56, 9.24], [-2.22, 7.57, 9.69], [-4.44, 6.25, 11.07], [-2.22, 9.4, 10.98], [-4.44, 9.45, 11.0], [-2.22, 7.84, 12.57], [-6.66, 4.71, 12.57], [-4.44, 9.41, 14.14], [-2.22, 6.28, 14.14], [-4.44, 6.28, 14.14], [-6.66, 4.71, 15.71], [-2.22, 7.84, 15.71], [-4.44, 6.28, 17.28], [-6.66, 3.14, 17.28], [-4.44, 9.41, 17.28], [-2.22, 7.84, 18.85], [-6.66, 4.71, 18.85], [-4.39, 9.4, 20.19], [-2.23, 6.28, 20.37], [-4.45, 6.32, 20.55], [-7.05, 4.57, 21.86], [-2.25, 7.83, 22.07], [-4.04, 6.31, 23.5], [-6.5, 3.23, 23.52], [-4.33, 9.46, 24.28], [-6.25, 5.25, 24.45], [-11.09, 8.25, 6.86], [0.0, 3.1, 7.96], [-11.09, 6.37, 7.88], [-8.87, 12.27, 7.76], [2.22, 4.56, 9.24], [-11.1, 7.57, 9.69], [-8.87, 12.52, 11.07], [-11.09, 9.4, 10.98], [0.0, 3.17, 11.0], [-11.09, 7.84, 12.57], [2.22, 4.71, 12.57], [0.0, 3.14, 14.14], [-11.09, 6.28, 14.14], [0.0, 0.0, 14.14], [2.22, 4.71, 15.71], [-11.09, 7.84, 15.71], [0.0, 0.0, 17.28], [2.22, 3.14, 17.28], [0.0, 3.14, 17.28], [-11.09, 7.84, 18.85], [2.22, 4.71, 18.85], [-0.07, 3.14, 20.28], [-11.09, 6.27, 20.44], [-8.85, 12.48, 20.55], [2.22, 4.75, 22.1], [-10.72, 7.99, 21.86], [4.1, 6.23, 23.48], [2.07, 3.06, 23.52], [-0.04, 2.9, 23.12], [1.8, 7.39, 24.55], [-2.22, 1.98, 6.86], [-4.43, 3.1, 7.96], [2.22, 6.37, 7.88], [0.0, 6.0, 7.76], [-2.22, 4.56, 9.24], [-2.22, 1.3, 9.69], [0.0, 6.25, 11.07], [-2.22, 3.12, 10.98], [-4.44, 3.17, 11.0], [-2.22, 1.57, 12.57], [-2.22, 4.71, 12.57], [-4.44, 3.14, 14.14], [2.22, 6.28, 14.14], [0.0, 6.28, 14.14], [-2.22, 4.71, 15.71], [-2.22, 1.57, 15.71], [0.0, 6.28, 17.28], [-2.22, 3.14, 17.28], [-4.44, 3.14, 17.28], [-2.22, 1.57, 18.85], [-2.22, 4.71, 18.85], [-4.35, 3.14, 20.26], [2.24, 6.27, 20.37], [0.0, 6.28, 20.28], [-2.13, 4.66, 21.88], [-2.29, 1.63, 21.87], [0.0, 6.35, 22.99], [-2.2, 3.14, 23.54], [-4.38, 3.32, 23.1], [-1.72, 5.15, 24.55], [-8.1, 11.51, 39.22], [-0.71, 1.05, 39.22], [2.73, 5.04, 38.24], [0.3, 3.32, 38.24], [-10.32, 8.37, 38.21], [-12.39, 6.9, 37.19], [-8.25, 9.83, 37.19], [0.77, 5.23, 35.81], [-11.06, 9.41, 35.81], [3.46, 5.56, 35.8], [-0.44, 2.8, 35.8], [-8.23, 9.84, 34.38], [-12.41, 6.89, 34.38], [-10.32, 8.36, 33.5], [0.29, 3.32, 33.32], [2.73, 5.05, 33.32], [-0.71, 1.05, 32.33], [-8.1, 11.51, 32.33], [-9.1, 9.23, 31.34], [-11.53, 7.51, 31.34], [1.51, 4.18, 31.15], [-0.58, 2.71, 30.26], [3.6, 5.66, 30.26], [-11.05, 9.42, 28.82], [0.77, 5.23, 28.83], [-8.37, 9.74, 28.86], [-12.26, 7.0, 28.86], [3.58, 5.63, 27.49], [-0.52, 2.73, 27.48], [1.51, 4.22, 26.42], [-11.41, 7.54, 26.47], [-9.14, 9.22, 26.45], [-2.18, 3.14, 39.22], [-3.67, 5.23, 39.22], [-4.67, 2.95, 38.24], [-2.66, 7.5, 38.24], [0.03, 6.28, 38.21], [-2.04, 4.81, 37.19], [-2.33, 1.46, 37.19], [-6.62, 3.13, 35.81], [-0.71, 7.32, 35.81], [-3.93, 3.47, 35.8], [-3.4, 6.99, 35.8], [-2.32, 1.47, 34.38], [-2.06, 4.8, 34.38], [0.03, 6.27, 33.5], [-2.67, 7.5, 33.32], [-4.67, 2.95, 33.32], [-3.67, 5.23, 32.33], [-2.19, 3.14, 32.33], [1.25, 7.14, 31.34], [-1.18, 5.41, 31.34], [-1.45, 8.37, 31.15], [-3.54, 6.88, 30.26], [-3.8, 3.57, 30.26], [-0.71, 7.32, 28.83], [-6.63, 3.13, 28.82], [-2.46, 1.39, 28.86], [-1.91, 4.89, 28.86], [-3.86, 3.55, 27.47], [-3.52, 6.91, 27.49], [-1.46, 8.34, 26.41], [-1.14, 5.45, 26.47], [1.22, 7.11, 26.47], [-5.14, 7.32, 39.22], [-6.62, 9.41, 39.22], [-7.62, 7.13, 38.24], [-10.06, 5.41, 38.24], [-7.36, 4.18, 38.21], [-4.99, 8.99, 37.19], [-5.29, 5.64, 37.19], [-9.58, 7.32, 35.81], [-8.1, 5.23, 35.81], [-6.89, 7.65, 35.8], [-6.35, 11.17, 35.8], [-5.28, 5.66, 34.38], [-5.01, 8.99, 34.38], [-7.36, 4.18, 33.5], [-10.06, 5.41, 33.32], [-7.62, 7.14, 33.32], [-6.62, 9.41, 32.33], [-5.14, 7.32, 32.33], [-6.15, 5.04, 31.34], [-4.14, 9.6, 31.34], [-8.84, 6.28, 31.16], [-6.5, 11.08, 30.26], [-6.75, 7.75, 30.26], [-8.11, 5.22, 28.86], [-9.58, 7.33, 28.86], [-5.43, 5.55, 28.86], [-4.88, 9.08, 28.86], [-6.75, 7.77, 27.43], [-6.49, 11.06, 27.44], [-8.84, 6.28, 26.53], [-4.12, 9.6, 26.45], [-6.28, 5.02, 26.47]], "relaxed_positions_A": [[-6.65, 8.25, 6.86], [-8.87, 9.38, 7.96], [-6.65, 6.37, 7.88], [-8.87, 6.0, 7.76], [-6.66, 10.83, 9.24], [-6.66, 7.57, 9.69], [-8.87, 6.25, 11.07], [-6.65, 9.4, 10.98], [-8.87, 9.45, 11.0], [-6.66, 7.84, 12.57], [-6.66, 10.98, 12.57], [-8.88, 9.41, 14.14], [-6.66, 6.28, 14.14], [-8.88, 6.28, 14.14], [-6.66, 10.98, 15.71], [-6.66, 7.84, 15.71], [-8.88, 6.28, 17.28], [-6.66, 9.41, 17.28], [-8.88, 9.41, 17.28], [-6.66, 7.84, 18.85], [-6.66, 10.98, 18.85], [-8.88, 9.43, 20.3], [-6.66, 6.28, 20.48], [-8.87, 6.28, 20.3], [-6.65, 10.96, 22.24], [-6.65, 7.88, 22.23], [-8.87, 6.28, 23.29], [-6.64, 9.41, 23.93], [-8.94, 9.32, 24.2], [-11.44, 7.29, 24.38], [-2.22, 8.25, 6.86], [-4.43, 9.38, 7.96], [-2.21, 6.37, 7.88], [-4.43, 6.0, 7.76], [-6.66, 4.56, 9.24], [-2.22, 7.57, 9.69], [-4.44, 6.25, 11.07], [-2.22, 9.4, 10.98], [-4.44, 9.45, 11.0], [-2.22, 7.84, 12.57], [-6.66, 4.71, 12.57], [-4.44, 9.41, 14.14], [-2.22, 6.28, 14.14], [-4.44, 6.28, 14.14], [-6.66, 4.71, 15.71], [-2.22, 7.84, 15.71], [-4.44, 6.28, 17.28], [-6.66, 3.14, 17.28], [-4.44, 9.41, 17.28], [-2.22, 7.84, 18.85], [-6.66, 4.71, 18.85], [-4.43, 9.4, 20.3], [-2.23, 6.28, 20.39], [-4.45, 6.32, 20.42], [-7.02, 4.53, 21.82], [-2.25, 7.83, 22.04], [-4.05, 6.33, 23.55], [-6.48, 3.21, 23.54], [-4.34, 9.5, 24.2], [-6.28, 5.26, 24.38], [-11.09, 8.25, 6.86], [0.0, 3.1, 7.96], [-11.09, 6.37, 7.88], [-8.87, 12.27, 7.76], [2.22, 4.56, 9.24], [-11.1, 7.57, 9.69], [-8.87, 12.52, 11.07], [-11.09, 9.4, 10.98], [0.0, 3.17, 11.0], [-11.09, 7.84, 12.57], [2.22, 4.71, 12.57], [0.0, 3.14, 14.14], [-11.09, 6.28, 14.14], [0.0, 0.0, 14.14], [2.22, 4.71, 15.71], [-11.09, 7.84, 15.71], [0.0, 0.0, 17.28], [2.22, 3.14, 17.28], [0.0, 3.14, 17.28], [-11.09, 7.84, 18.85], [2.22, 4.71, 18.85], [-0.08, 3.13, 20.32], [-11.08, 6.28, 20.48], [-8.85, 12.5, 20.42], [2.25, 4.73, 22.04], [-10.72, 8.03, 21.82], [4.08, 6.22, 23.54], [2.06, 3.07, 23.54], [-0.05, 2.91, 23.04], [1.77, 7.39, 24.47], [-2.22, 1.98, 6.86], [-4.43, 3.1, 7.96], [2.22, 6.37, 7.88], [0.0, 6.0, 7.76], [-2.22, 4.56, 9.24], [-2.22, 1.3, 9.69], [0.0, 6.25, 11.07], [-2.22, 3.12, 10.98], [-4.44, 3.17, 11.0], [-2.22, 1.57, 12.57], [-2.22, 4.71, 12.57], [-4.44, 3.14, 14.14], [2.22, 6.28, 14.14], [0.0, 6.28, 14.14], [-2.22, 4.71, 15.71], [-2.22, 1.57, 15.71], [0.0, 6.28, 17.28], [-2.22, 3.14, 17.28], [-4.44, 3.14, 17.28], [-2.22, 1.57, 18.85], [-2.22, 4.71, 18.85], [-4.35, 3.15, 20.31], [2.24, 6.27, 20.39], [0.0, 6.28, 20.2], [-2.13, 4.64, 21.83], [-2.3, 1.65, 21.82], [0.01, 6.3, 22.95], [-2.21, 3.14, 23.56], [-4.37, 3.35, 23.04], [-1.73, 5.16, 24.47], [-8.11, 11.5, 39.18], [-0.72, 1.04, 39.18], [2.72, 5.04, 38.2], [0.29, 3.32, 38.2], [-10.33, 8.36, 38.17], [-12.4, 6.9, 37.15], [-8.26, 9.82, 37.15], [0.76, 5.22, 35.78], [-11.07, 9.41, 35.78], [3.45, 5.56, 35.76], [-0.45, 2.8, 35.76], [-8.25, 9.84, 34.34], [-12.42, 6.89, 34.34], [-10.33, 8.36, 33.46], [0.28, 3.32, 33.28], [2.72, 5.04, 33.28], [-0.72, 1.04, 32.29], [-8.11, 11.5, 32.29], [-9.1, 9.22, 31.31], [-11.56, 7.5, 31.31], [1.5, 4.18, 31.13], [-0.58, 2.7, 30.21], [3.58, 5.66, 30.21], [-11.08, 9.41, 28.83], [0.77, 5.23, 28.83], [-8.41, 9.74, 28.81], [-12.26, 7.01, 28.82], [3.6, 5.67, 27.44], [-0.58, 2.67, 27.42], [1.5, 4.18, 26.45], [-11.47, 7.49, 26.41], [-9.14, 9.18, 26.4], [-2.19, 3.13, 39.18], [-3.68, 5.23, 39.18], [-4.68, 2.95, 38.2], [-2.67, 7.5, 38.2], [0.02, 6.27, 38.17], [-2.05, 4.81, 37.15], [-2.35, 1.46, 37.15], [-6.63, 3.13, 35.78], [-0.72, 7.32, 35.78], [-3.95, 3.47, 35.76], [-3.41, 6.98, 35.76], [-2.33, 1.47, 34.34], [-2.07, 4.8, 34.34], [0.02, 6.27, 33.46], [-2.68, 7.5, 33.28], [-4.68, 2.95, 33.28], [-3.68, 5.23, 32.29], [-2.2, 3.14, 32.29], [1.25, 7.13, 31.31], [-1.21, 5.42, 31.31], [-1.46, 8.37, 31.13], [-3.54, 6.89, 30.21], [-3.82, 3.57, 30.21], [-0.73, 7.32, 28.83], [-6.63, 3.14, 28.83], [-2.49, 1.37, 28.82], [-1.91, 4.9, 28.82], [-3.81, 3.6, 27.42], [-3.56, 6.88, 27.44], [-1.46, 8.36, 26.45], [-1.2, 5.43, 26.42], [1.24, 7.12, 26.42], [-5.15, 7.32, 39.18], [-6.64, 9.41, 39.18], [-7.64, 7.13, 38.2], [-10.07, 5.41, 38.2], [-7.37, 4.18, 38.17], [-5.01, 8.99, 37.15], [-5.3, 5.64, 37.15], [-9.59, 7.31, 35.78], [-8.11, 5.23, 35.78], [-6.9, 7.65, 35.76], [-6.37, 11.17, 35.76], [-5.29, 5.65, 34.34], [-5.02, 8.98, 34.34], [-7.37, 4.18, 33.46], [-10.07, 5.41, 33.28], [-7.64, 7.13, 33.28], [-6.64, 9.41, 32.29], [-5.16, 7.32, 32.29], [-6.15, 5.04, 31.31], [-4.17, 9.6, 31.31], [-8.86, 6.27, 31.14], [-6.5, 11.07, 30.21], [-6.77, 7.75, 30.21], [-8.13, 5.22, 28.86], [-9.58, 7.33, 28.86], [-5.45, 5.54, 28.82], [-4.86, 9.08, 28.81], [-6.77, 7.8, 27.38], [-6.5, 11.02, 27.38], [-8.86, 6.27, 26.54], [-4.13, 9.64, 26.4], [-6.25, 5.05, 26.41]], "largest_force_eV_per_A": 0.077}, "notes_on_the_results": {"warnings": ["RbCaF₃'s bare levels, and so the dipole, are those of its partly filled plane, and may be far from a real surface's. So may the line-up, where the crystals hardly bond.", "The joined cell has rearranged, moving an atom of F in RbCaF₃ by 2.8 Å, and another search could end elsewhere."]}, "run_times": ["structure search with the learned potential PET-MAD and D3 (216 atoms): 508 s on 16 vCPUs (AMD EPYC).", "r²SCAN+rVV10 potentials and edges of a bulk crystal in our DFT code (5 atoms): 3 s on 16 vCPUs (AMD EPYC).", "HSE06 band edges of a bulk crystal in our DFT code (5 atoms): 7 s on 16 vCPUs (Intel Xeon).", "r²SCAN+rVV10 relaxation of a slab in our DFT code, 7 runs (96 to 216 atoms): 78 to 1,776 s each on 16 vCPUs (AMD EPYC).", "r²SCAN+rVV10 single point of a slab in our DFT code, 7 runs (96 to 216 atoms): 52 to 559 s each on 16 vCPUs (AMD EPYC, Intel Xeon)."]}